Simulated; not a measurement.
{"property": "nucleation of a metal on a surface: a small cluster, flat against heaped", "metal": "Bi", "atoms": 2, "substrate": "monolayer WSe₂", "series": ["Bi clusters on monolayer WSe₂, by the number of atoms", "Clusters of 2 atoms on monolayer WSe₂, by the metal", "Clusters of 2 Bi atoms, by the substrate"], "slab": "It's one free-standing layer. Its cell has 48 atoms.", "method": "Plane-wave PAW DFT, with a dipole correction, a 2×2 k-mesh and 0.03 eV of Gaussian smearing, from which the energies are extrapolated to none. r²SCAN+rVV10 (cutoff 450 eV) chose the structures. PBEsol (420 eV) and rev-vdW-DF2 (420 eV) relaxed those again wherever they give a value, with no wider search. Each of these has its own lattice constant. HSE06+D3(BJ) (420 eV) gives single points on r²SCAN+rVV10's structures. In the DFT code each final energy had a search for lower electronic states with collinear spins, which doesn't try every magnetic order. There is no spin–orbit, zero-point or thermal term, and no vibrations were calculated. The free atom is in each method's lowest state, which needn't be the real atom's.", "search": "The learned potentials PET-MAD-S v1.6.0 and PET-OMat-S v1.0.0 (with D3) and a third one relaxed 350 random, grown and altered starts, and any that split or came within 4.3 Å of its periodic image was dropped. r²SCAN+rVV10 at 450 eV on a 1×1 k-mesh shifted off Γ began to relax 10 of their low structures, and went on with 6, of which 4 had the full settings. A potential also chose some of the relaxations' steps, but every structure here ends on DFT's own forces (at most 0.06 eV/Å, or 0.08 in the other relaxed methods).", "definitions": "A cluster is heaped if an atom sits on top of others, or stands over 1.2 Å above one and clearly further from the slab, so an upright one counts. Any other is called flat, and can be tilted, puckered or even three-dimensional. Either may be a saddle. One under which a bond of the slab has parted counts apart, as reacted. Reactions, alloying and defects weren't searched for. But for their difference, the energies are of the lower of flat and heaped, and a positive binding is a gain.", "known_errors": "This method missed our own marks against measurements. In r²SCAN+rVV10, dimers' binding on metals had a median error of 47% (0.09 eV; always guessing the measured median gives 34%), too strong in 6 of 14, with the right sign in 10 of 11 changes over 0.1 eV. Lone atoms' binding, nearly all on metals, had a median error of 26% (0.53 eV; always guessing the measured median gives 15%), too strong in 21 of 26, with the right sign in 48 of 62 changes over 0.1 eV. Whether the flat cluster of six is the lower gave the observed wetting in 50 of 59 pairs, and wrongly said 'wets' in 9 and 'does not wet' in 0, while guessing that metals alone are wetted gets 50. No nitride, silica or passivated face was among these. A search of twice the effort from another seed, on 25 random pairs of this sort, ended over 0.1 eV lower for 8 of 129 structures and as much higher for 1 (by at most 1.2 eV, or 11% of that one's binding against free atoms). It found 6 forms that the first hadn't, and missed 3. With a denser mesh (and a metal one layer thicker) or a wider sheet, the binding per atom of 12 clusters of four against free atoms moved by at most 0.09 eV (2%). Heaped less flat moved by at most 0.11 eV (10% of its mean size), but for one case whose new search missed the lowest heap, by 2.0 eV.", "energies_eV": {"heaped less flat, for the whole cluster (positive if flat is lower)": {"r²SCAN+rVV10": 0.11, "PBEsol": 0.05, "rev-vdW-DF2": 0.11, "HSE06+D3(BJ)": 0.27}, "binding per atom, against lone adatoms": {"r²SCAN+rVV10": 1.03, "PBEsol": 1.38, "rev-vdW-DF2": 1.34, "HSE06+D3(BJ)": 1.05}, "binding of the last atom, against a lone adatom": {"r²SCAN+rVV10": 2.06, "PBEsol": 2.76, "rev-vdW-DF2": 2.67, "HSE06+D3(BJ)": 2.11}, "binding per atom, against free atoms": {"r²SCAN+rVV10": 1.32, "PBEsol": 1.64, "rev-vdW-DF2": 1.67, "HSE06+D3(BJ)": 1.6}}, "agreement_on_the_sign": {"heaped less flat, for the whole cluster (positive if flat is lower)": "too close to tell, as a value is within 0.05 eV of zero", "binding per atom, against lone adatoms": "all 4 methods agree"}, "structures_in_r²SCAN+rVV10": {"surface_cell_ang": [[13.2, 0.0], [6.6, 11.43]], "flat": {"shape": "a line", "raised_atoms": 0, "distances_between_neighbours_ang": [2.67], "each_atom's_nearest_in_the_slab_ang": ["Se 3.73", "Se 3.71"], "heights_over_the_clean_slab's_highest_atom_but_H_ang": [3.67, 3.3], "largest_move_of_a_slab_atom_but_H_ang": 0.01, "bader_charge_e": 0.09, "atoms'_Hirshfeld_moments_muB": [0.8, -0.8], "moment_of_the_cell_muB": 0.0, "highest_filled_and_lowest_empty_level_on_the_mesh_from_the_vacuum_eV": [-5.28, -3.57], "binding_within_the_cluster_lifted_off_and_frozen_eV": 2.24, "binding_of_that_frozen_cluster_to_the_slab_eV": 0.4, "distance_to_its_periodic_image_ang": 11.0, "atoms_from_its_middle_ang": ["Bi 1.13 0.69 0.19", "Bi -1.13 -0.69 -0.19"], "nearest_slab_atoms_ang": ["Se 0.03 -1.91 -3.49", "Se -1.63 0.96 -3.49", "Se 1.68 0.96 -3.49", "Se -3.27 -1.90 -3.49"]}, "heaped": {"shape": "a line", "raised_atoms": 1, "distances_between_neighbours_ang": [2.67], "each_atom's_nearest_in_the_slab_ang": ["Se 5.80", "Se 3.72"], "heights_over_the_clean_slab's_highest_atom_but_H_ang": [5.71, 3.28], "largest_move_of_a_slab_atom_but_H_ang": 0.01, "bader_charge_e": 0.04, "atoms'_Hirshfeld_moments_muB": [0.8, -0.8], "moment_of_the_cell_muB": 0.0, "highest_filled_and_lowest_empty_level_on_the_mesh_from_the_vacuum_eV": [-5.46, -3.47], "binding_within_the_cluster_lifted_off_and_frozen_eV": 2.24, "binding_of_that_frozen_cluster_to_the_slab_eV": 0.29, "distance_to_its_periodic_image_ang": 12.3, "atoms_from_its_middle_ang": ["Bi 0.28 0.48 1.21", "Bi -0.28 -0.48 -1.21"], "nearest_slab_atoms_ang": ["Se 1.28 0.31 -4.50", "Se -2.04 0.31 -4.49", "Se -0.38 -2.56 -4.49"]}}, "states_in_HSE06+D3(BJ)": {"flat": {"moment_of_the_cell_muB": 0.0, "highest_filled_and_lowest_empty_level_on_the_mesh_from_the_vacuum_eV": [-5.4, -3.4]}, "heaped": {"moment_of_the_cell_muB": 0.0, "highest_filled_and_lowest_empty_level_on_the_mesh_from_the_vacuum_eV": [-5.6, -3.3]}, "clean slab": {"band_edges_from_the_vacuum_on_a_3x3_mesh_through_Gamma_eV": [-5.48, -3.44]}, "D3's_part_of_heaped_less_flat_which_can_jump_with_coordination_eV": 0.29}, "lone_adatom": {"binding_against_the_free_atom_eV": {"r²SCAN+rVV10": 0.29, "PBEsol": 0.26, "rev-vdW-DF2": 0.34, "HSE06+D3(BJ)": 0.55}, "in_r²SCAN+rVV10": {"each_atom's_nearest_in_the_slab_ang": ["Se 3.69"], "heights_over_the_clean_slab's_highest_atom_but_H_ang": [3.16], "largest_move_of_a_slab_atom_but_H_ang": 0.01, "bader_charge_e": 0.08, "atoms'_Hirshfeld_moments_muB": [2.7], "moment_of_the_cell_muB": 3.0, "highest_filled_and_lowest_empty_level_on_the_mesh_from_the_vacuum_eV": [-5.14, -3.54]}}, "free_atom's_unpaired_electrons": {"r²SCAN+rVV10": 3.0, "PBEsol": 3.0, "rev-vdW-DF2": 3.0, "HSE06+D3(BJ)": 3.0}, "clean_slab_in_r²SCAN+rVV10": {"band_edges_from_the_vacuum_on_a_3x3_mesh_through_Gamma_eV": [-5.35, -3.64]}, "run_times": ["relaxations with a learned potential, and not DFT, 5 runs (49 to 50 atoms): 1 to 9 s each on one shared H100.", "search for a cluster's structures on the learned potential PET-MAD-S v1.6.0, 2 runs (49 to 50 atoms): 64 to 145 s each on 8 vCPUs (AMD EPYC, Intel Xeon).", "search for a cluster's structures on the learned potential PET-OMat-S v1.0.0, 2 runs (49 to 50 atoms): 49 to 135 s each on 8 vCPUs (AMD EPYC, Intel Xeon).", "r²SCAN+rVV10 points of a first look at a cluster, in the DFT code, 6 runs (49 to 50 atoms): 253 to 884 s each on 8 vCPUs (Intel Xeon).", "r²SCAN+rVV10 points of a first look at a cluster (first steps chosen on PET-MAD-S v1.6.0, corrected to them), in the DFT code, 5 runs (49 to 50 atoms): 240 to 1,011 s each on 8 vCPUs (AMD EPYC, AMD EPYC 9755, Intel Xeon).", "r²SCAN+rVV10 points of a first look at a cluster (first steps chosen on PET-OMat-S v1.0.0, corrected to them), in the DFT code, 7 runs (49 to 50 atoms): 153 to 404 s each on 8 vCPUs (AMD EPYC, AMD EPYC 9755, Intel Xeon).", "r²SCAN+rVV10 points that relax a cluster (first steps chosen on PET-MAD-S v1.6.0, corrected to them), in the DFT code, 3 runs (50 atoms): 59 to 160 s each on 8 vCPUs (AMD EPYC, Intel Xeon).", "r²SCAN+rVV10 points that relax a cluster, in the DFT code (50 atoms): 130 s on 8 vCPUs (Intel Xeon).", "r²SCAN+rVV10 points that relax a cluster, with the search for lower states (first steps chosen on PET-MAD-S v1.6.0, corrected to them), in the DFT code, 2 runs (50 atoms): 305 to 548 s each on 16 vCPUs (AMD EPYC).", "r²SCAN+rVV10 points that relax a cluster, with the search for lower states (first steps chosen on PET-OMat-S v1.0.0, corrected to them), in the DFT code, 2 runs (49 to 50 atoms): 247 to 567 s each on 16 vCPUs (AMD EPYC, Intel Xeon).", "r²SCAN+rVV10 points that relax a cluster, with the search for lower states, in the DFT code, 2 runs (49 to 50 atoms): 338 to 704 s each on 16 vCPUs (AMD EPYC, Intel Xeon).", "PBEsol points that relax a cluster, with the search for lower states (first steps chosen on PET-MAD-S v1.6.0, corrected to them), in the DFT code (50 atoms): 143 s on 16 vCPUs (AMD EPYC).", "rev-vdW-DF2 points that relax a cluster, with the search for lower states (first steps chosen on PET-MAD-S v1.6.0, corrected to them), in the DFT code (50 atoms): 560 s on 16 vCPUs (Intel Xeon).", "HSE06+D3(BJ) single point of a cluster on its slab, with the search for lower states, in the DFT code, 3 runs (49 to 50 atoms): 1,402 to 2,583 s each on 32 vCPUs (AMD EPYC 9755, Intel Xeon).", "r²SCAN+rVV10 single points of a cluster lifted off its slab, with the search for lower states, in the DFT code, 2 runs (2 atoms): 128 to 229 s each on 8 vCPUs (AMD EPYC 9755, Intel Xeon).", "PBEsol points that relax a cluster, with the search for lower states, in the DFT code, 2 runs (49 to 50 atoms): 136 to 366 s each on 16 vCPUs (AMD EPYC, AMD EPYC 9755).", "rev-vdW-DF2 points that relax a cluster, with the search for lower states, in the DFT code, 2 runs (49 to 50 atoms): 150 to 417 s each on 16 vCPUs (AMD EPYC, Intel Xeon).", "r²SCAN+rVV10 scan of a sheet's lattice constant in the DFT code (3 atoms): 15 s on 8 vCPUs (AMD EPYC).", "r²SCAN+rVV10 relaxation of a clean slab (48 atoms): 223 s on 16 vCPUs (AMD EPYC).", "test of whether clusters break a slab's bonds, on the learned potential PET-MAD-S v1.6.0 (52 atoms): 89 s on 4 vCPUs (AMD EPYC).", "test of whether clusters break a slab's bonds, on the learned potential PET-OMat-S v1.0.0 (52 atoms): 105 s on 4 vCPUs (AMD EPYC).", "drawing of a cluster's random starts, 14 runs (49 to 54 atoms): 1 to 3 s each on 4 vCPUs (AMD EPYC).", "r²SCAN+rVV10 points that relax a cluster (first steps chosen on PET-OMat-S v1.0.0, corrected to them), in the DFT code, 2 runs (49 atoms): 64 to 199 s each on 8 vCPUs (AMD EPYC, Intel Xeon).", "PBEsol scan of a sheet's lattice constant in the DFT code (3 atoms): 18 s on 8 vCPUs (AMD EPYC).", "PBEsol relaxation of a clean slab, 2 runs (48 atoms): 10 to 51 s each on 16 vCPUs (AMD EPYC).", "rev-vdW-DF2 scan of a sheet's lattice constant in the DFT code (3 atoms): 22 s on 8 vCPUs (AMD EPYC).", "rev-vdW-DF2 relaxation of a clean slab, 2 runs (48 atoms): 14 to 85 s each on 16 vCPUs (AMD EPYC).", "r²SCAN+rVV10 single point of a clean slab, with the search for lower states, in the DFT code (48 atoms): 201 s on 16 vCPUs (AMD EPYC).", "r²SCAN+rVV10 states of a free atom in the DFT code (1 atoms): 44 s on 8 vCPUs (AMD EPYC).", "r²SCAN+rVV10 single point of a clean slab, for its band edges, in the DFT code (48 atoms): 7 s on one H200.", "PBEsol single point of a clean slab, with the search for lower states, in the DFT code (48 atoms): 54 s on 16 vCPUs (AMD EPYC).", "PBEsol states of a free atom in the DFT code (1 atoms): 13 s on 8 vCPUs (AMD EPYC).", "rev-vdW-DF2 single point of a clean slab, with the search for lower states, in the DFT code (48 atoms): 63 s on 16 vCPUs (AMD EPYC).", "rev-vdW-DF2 states of a free atom in the DFT code (1 atoms): 22 s on 8 vCPUs (AMD EPYC).", "HSE06+D3(BJ) single point of a clean slab, with the search for lower states, in the DFT code (48 atoms): 40 s on one H200.", "HSE06+D3(BJ) states of a free atom in the DFT code (1 atoms): 27 s on 8 vCPUs (AMD EPYC).", "HSE06+D3(BJ) single point of a clean slab, for its band edges, in the DFT code (48 atoms): 12 s on one H200."]}